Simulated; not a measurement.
{"property": "wetting of a surface by a metal: the energies of its first pseudomorphic layers", "metal": "Ru", "substrate": "Zn(0001)", "series": ["Whole layers on Zn(0001), by the metal", "Whole layers of Ru, by the substrate"], "slab": "The slab was cut from the bulk crystal, and its lowest 2 atoms are held. Its cell has 8 atoms.", "method": "Plane-wave PAW DFT, with a dipole correction, a 18×18 k-mesh and 0.15 eV of Gaussian smearing, from which the energies are extrapolated to none. r²SCAN+rVV10 (cutoff 450 eV) chose the structures. PBEsol (420 eV), rev-vdW-DF2 (420 eV) and RPBE (420 eV) relaxed those again wherever they give a value, with no wider search. Each of these has its own lattice constant, with r²SCAN+rVV10's c/a. In the DFT code each final energy had a search for lower electronic states with collinear spins, which doesn't try every magnetic order. There is no spin–orbit, zero-point or thermal term, and no vibrations were calculated. The free atom is in each method's lowest state, which needn't be the real atom's.", "search": "Each layer has one atom in the face's smallest cell. It was relaxed from each deep hollow of the best stack so far. Each method then relaxed the best again from a shifted start with no symmetry, while the other places may be saddles. The buried layer began as the first, with its atom and the substrate's top one swapped. The face's smallest cell allows nothing with a longer period, such as a slightly denser or looser layer, a dislocation, a ripple, or an alloy or antiferromagnetic order within a layer, any of which could lie lower. The clean face is unreconstructed too, which favours wetting where the real one reconstructs.", "definitions": "A layer's energy is the best stack's with it less the best without it, for each atom, over the unstrained bulk metal. If the first is negative, a whole layer is lower than large islands on this bare surface, so the metal wets it in equilibrium. If it's positive, this pseudomorphic layer alone doesn't wet.", "known_errors": "This method missed our own mark against measurements. In r²SCAN+rVV10 the first layer's sign gave the observed growth in 29 of 35 pairs, and wrongly said 'wets' in 1 and 'does not wet' in 5, while guessing that metals alone are wetted gets 29. Most of the latter misses are cobalt's. Real growth needn't be in equilibrium, and no nitride or carbide was among those pairs. On twelve of their own faces, metals' layers, which should be zero, were within 0.04 eV of it (about 1% of their cohesive energies). The smallest cell can hold a layer that isn't stable. Growing a stack layer by layer can miss a lower one. ", "layers'_energies_over_the_bulk_metal_eV": {"layer 1": {"r²SCAN+rVV10": 1.14, "PBEsol": 1.14, "rev-vdW-DF2": 1.15, "RPBE": 1.05}, "layer 2": {"r²SCAN+rVV10": 0.1, "PBEsol": 0.04, "rev-vdW-DF2": 0.01, "RPBE": -0.05}, "layer 3": {"r²SCAN+rVV10": 0.0, "PBEsol": -0.02, "rev-vdW-DF2": -0.04, "RPBE": -0.08}}, "agreement_on_the_sign": {"layer 1": "all 4 methods agree", "layer 2": "the methods disagree", "layer 3": "too close to tell, as a value is within 0.04 eV of zero"}, "first_layer's_change_of_the_surface_energy_J_per_m2": {"r²SCAN+rVV10": 3.13, "PBEsol": 3.14, "rev-vdW-DF2": 3.09, "RPBE": 2.72}, "first_layer's_binding_against_free_atoms_eV": {"r²SCAN+rVV10": 5.53, "PBEsol": 6.62, "rev-vdW-DF2": 6.01, "RPBE": 4.92}, "first_layer_buried_under_the_substrate's_top_layer_over_lying_on_it_eV": {"r²SCAN+rVV10": -0.75, "PBEsol": -0.73, "rev-vdW-DF2": -0.73, "RPBE": -0.68}, "free_atom's_unpaired_electrons": {"r²SCAN+rVV10": 4.0, "PBEsol": 4.0, "rev-vdW-DF2": 4.0, "RPBE": 4.0}, "bulk_metal_cohesive_energy_eV": {"r²SCAN+rVV10": 6.67, "PBEsol": 7.77, "rev-vdW-DF2": 7.16, "RPBE": 5.98}, "in_r²SCAN+rVV10": {"surface_cell_ang": [[2.594, 0.0], [1.297, 2.247]], "bulk_metal": "hcp, with a = 2.697 Å and c = 4.253 Å", "principal_strains_of_the_layers_percent": {"against its own hcp (0001)": [-3.8, -3.8]}, "clean_slab": {"work_function_eV": 4.31}, "with 1 layer": {"neighbours_beneath_from_the_first_layer_up": ["3 Zn at 2.62 Å"], "top_layer's_other_places_over_this_one_eV": {"3 Zn at 2.62 Å, and straight above Zn at a depth of 4.47 Å": 0.0}, "bader_charges_from_the_first_layer_up_e": [-0.15], "Hirshfeld_moments_from_the_first_layer_up_muB": [0.73], "top_layer's_d_band_centre_within_-10_to_8_eV_of_the_Fermi_level_eV": -1.46, "work_function_eV": 5.47, "atoms_ang": ["Zn 0.000 0.000 2.000", "Zn 2.594 1.498 4.440", "Zn 0.000 0.000 6.826", "Zn 2.594 1.497 9.257", "Zn 0.000 -0.001 11.751", "Zn 2.594 1.496 14.222", "Zn 0.000 -0.002 16.610", "Zn 2.594 1.495 18.920", "Ru 5.189 2.993 21.074"]}, "with 2 layers": {"neighbours_beneath_from_the_first_layer_up": ["3 Zn at 2.69 Å", "3 Ru at 2.56 Å, and straight above Zn at a depth of 4.31 Å"], "top_layer's_other_places_over_this_one_eV": {"3 Ru at 2.56 Å, and straight above Zn at a depth of 6.67 Å": 0.02}, "bader_charges_from_the_first_layer_up_e": [-0.06, -0.03], "Hirshfeld_moments_from_the_first_layer_up_muB": [-0.07, -0.02], "top_layer's_d_band_centre_within_-10_to_8_eV_of_the_Fermi_level_eV": -1.82, "work_function_eV": 5.16, "atoms_ang": ["Zn 0.000 0.000 2.000", "Zn 2.594 1.498 4.440", "Zn 0.000 -0.005 6.830", "Zn 2.594 1.492 9.260", "Zn 0.000 -0.004 11.747", "Zn 2.594 1.497 14.238", "Zn 0.000 0.003 16.672", "Zn 2.594 1.502 19.042", "Ru 5.189 3.000 21.273", "Ru 6.486 3.749 23.348"]}, "with 3 layers": {"neighbours_beneath_from_the_first_layer_up": ["3 Zn at 2.68 Å", "3 Ru at 2.59 Å, and straight above Zn at a depth of 4.34 Å", "3 Ru at 2.58 Å, and straight above Ru at a depth of 4.22 Å"], "top_layer's_other_places_over_this_one_eV": {"3 Ru at 2.63 Å, and straight above Zn at a depth of 8.88 Å": 0.14}, "bader_charges_from_the_first_layer_up_e": [-0.1, 0.08, -0.06], "Hirshfeld_moments_from_the_first_layer_up_muB": [0.0, 0.0, 0.0], "top_layer's_d_band_centre_within_-10_to_8_eV_of_the_Fermi_level_eV": -1.71, "work_function_eV": 5.41, "atoms_ang": ["Zn 0.000 0.000 2.000", "Zn 2.594 1.498 4.440", "Zn 0.000 0.009 6.829", "Zn 2.594 1.516 9.265", "Zn 0.000 0.029 11.757", "Zn 2.594 1.537 14.240", "Zn 0.000 0.047 16.649", "Zn 2.594 1.553 19.003", "Ru 5.189 3.055 21.228", "Ru 6.486 3.805 23.342", "Ru 9.080 5.303 25.443"]}, "with the buried layer": {"top_atoms_ang": ["Zn 2.594 1.502 14.217", "Zn 0.000 0.005 16.546", "Ru 2.594 1.503 18.742", "Zn 3.892 2.252 20.988"]}}, "run_times": ["r²SCAN+rVV10 relaxation of a bulk metal in the DFT code, 2 runs (2 atoms): 10 to 12 s each on 8 vCPUs (AMD EPYC).", "r²SCAN+rVV10 relaxation of a clean slab (8 atoms): 36 s on 16 vCPUs (AMD EPYC).", "r²SCAN+rVV10 relaxation of whole layers, with the search for lower states, in the DFT code, 8 runs (9 to 11 atoms): 149 to 295 s each on 8 vCPUs (AMD EPYC).", "r²SCAN+rVV10 relaxation of whole layers from a shifted start, with no symmetry, in the DFT code, 4 runs (9 to 11 atoms): 67 to 226 s each on 8 vCPUs (AMD EPYC).", "PBEsol relaxation of a bulk metal in the DFT code, 2 runs (2 atoms): 8 s each on 8 vCPUs (AMD EPYC).", "PBEsol relaxation of a clean slab (8 atoms): 5 s on 16 vCPUs (AMD EPYC).", "PBEsol relaxation of whole layers, with the search for lower states, in the DFT code, 4 runs (9 to 11 atoms): 54 to 82 s each on 8 vCPUs (AMD EPYC).", "PBEsol relaxation of whole layers from a shifted start, with no symmetry, in the DFT code, 4 runs (9 to 11 atoms): 36 to 59 s each on 8 vCPUs (AMD EPYC).", "rev-vdW-DF2 relaxation of a bulk metal in the DFT code, 2 runs (2 atoms): 9 to 12 s each on 8 vCPUs (AMD EPYC).", "rev-vdW-DF2 relaxation of a clean slab (8 atoms): 7 s on 16 vCPUs (AMD EPYC).", "rev-vdW-DF2 relaxation of whole layers, with the search for lower states, in the DFT code, 4 runs (9 to 11 atoms): 89 to 109 s each on 8 vCPUs (AMD EPYC).", "rev-vdW-DF2 relaxation of whole layers from a shifted start, with no symmetry, in the DFT code, 4 runs (9 to 11 atoms): 34 to 59 s each on 8 vCPUs (AMD EPYC).", "RPBE relaxation of a bulk metal in the DFT code, 2 runs (2 atoms): 8 s each on 8 vCPUs (AMD EPYC).", "RPBE relaxation of a clean slab (8 atoms): 8 s on 16 vCPUs (AMD EPYC).", "RPBE relaxation of whole layers, with the search for lower states, in the DFT code, 4 runs (9 to 11 atoms): 62 to 173 s each on 8 vCPUs (AMD EPYC).", "RPBE relaxation of whole layers from a shifted start, with no symmetry, in the DFT code, 4 runs (9 to 11 atoms): 41 to 83 s each on 8 vCPUs (AMD EPYC, Intel Xeon).", "r²SCAN+rVV10 single point of a clean slab, with the search for lower states, in the DFT code (8 atoms): 42 s on 16 vCPUs (AMD EPYC).", "r²SCAN+rVV10 states of a free atom in the DFT code (1 atoms): 40 s on 8 vCPUs (AMD EPYC).", "PBEsol single point of a clean slab, with the search for lower states, in the DFT code (8 atoms): 35 s on 16 vCPUs (AMD EPYC).", "PBEsol states of a free atom in the DFT code (1 atoms): 14 s on 8 vCPUs (AMD EPYC).", "rev-vdW-DF2 single point of a clean slab, with the search for lower states, in the DFT code (8 atoms): 24 s on 16 vCPUs (AMD EPYC).", "rev-vdW-DF2 states of a free atom in the DFT code (1 atoms): 24 s on 8 vCPUs (AMD EPYC).", "RPBE single point of a clean slab, with the search for lower states, in the DFT code (8 atoms): 24 s on 16 vCPUs (AMD EPYC).", "RPBE states of a free atom in the DFT code (1 atoms): 16 s on 8 vCPUs (AMD EPYC)."]}